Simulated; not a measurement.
{"material": "I-43m Li₃NbO₄(110) on Fd-3m Mg₂GeO₄(110)", "family": "junctions of semiconductors and insulators", "design": {"substrate": "Mg2GeO4", "film": "Li3NbO4", "fit": 1}, "method": "One abrupt interface between two stoichiometric slabs in vacuum, at 0 K, with the film strained to the substrate. Indices are on the axes of each space group's standard setting. Each crystal was relaxed beforehand in r²SCAN+rVV10 in VASP. The learned potential PET-MAD ranked its faces and endings, and with D3 chose the arrangement, and but for magnetic metals and some other magnets set the film's thinning and inner displacements and each slab's far face, which DFT holds as they are. r²SCAN+rVV10 in our DFT code (PAW, 480 eV, dipole correction) relaxed up to 6 Å on each side of the interface, and the same atoms of each slab alone, for up to three pairs of endings. The values are those of the pair with the highest work of separation less the cost of its two cuts, which is the potential's less what the bare slabs gain in DFT. Band edges are those of the unstrained bulk crystals in HSE06, plus any spin–orbit shift from r²SCAN in VASP, lined up by the atoms' potentials in each slab's middle, and followed to the interface along any field there.", "check_against_measurements": {"summary": "The valence offsets were compared with published measurements on 103 pairs, whatever face was measured, and the conduction offsets on 40, many of them derived from measured gaps. They were 0.91 and 0.93 eV off (root mean square). Half of the valence offsets were within 0.38 eV, but 19 missed by over 1 eV, and the worst by 3.9 eV. Sorted afterwards, those with a face that is said to be made neutral by a partly filled plane, or with a warning of a field, did no better than predicting no change, and those with a gap of over 6 eV were about 1.2 eV off. The work and the dipole are unchecked. About a fifth of the library was added after this comparison: most of its magnets, ordered alloys and semimetals, every crystal of over 24 atoms, and those with Pr, Nd or a noble gas.", "properties": {"valence offset": {"bar": "missed, with a mean error in a change of 0.92 eV, against a bar of 0.35 and 1.76 for predicting no change", "least_change_taken_as_resolved": "0.95 eV"}, "conduction offset": {"bar": "missed, with a mean error in a change of 0.70 eV, against a bar of 0.35 and 1.42 for predicting no change", "least_change_taken_as_resolved": "0.95 eV"}}}, "known_limit": "Our DFT code often warns that a k-mesh, which is shifted off Γ, lacks the crystal's symmetry. For 107 bulk crystals with that warning, the HSE06 gaps were within 0.1 eV of VASP's. Its effect on the slabs is untested.", "warnings": ["Only those faces of Li₃NbO₄ that have small cells were tried, so it may have one of lower energy.", "Nothing tests how far the two crystals would react in time, or whether this interface could be grown. Other faces, endings or oxygen contents can give very different values."], "caution": "Some of these results are doubtful; see the notes after them.", "substrate": {"formula": "Mg2GeO4", "space_group": "Fd-3m", "lattice_lengths_A": [8.221, 8.221, 8.221], "face": "(110)", "cells_in_the_ending": 1, "outer_planes_before_relaxing": "MgO₂, Mg₂Ge₂O₄ at 1.5 Å, Mg₂O₄ at 2.9 Å (the cut goes through a plane of Mg₂O₄, and leaves it partly filled, with MgO₂)", "on_the_relaxed_bare_face": "each element's outermost atom lies at a depth of 0.0 Å for O, 0.1 Å for Mg and 1.5 Å for Ge", "hse06_gap_eV": 5.25, "r2scan_rvv10_gap_without_spin_orbit_coupling_eV": 4.12, "spin_orbit_coupling_included": true, "bare_ionisation_energy_eV": 7.9, "bare_electron_affinity_eV": 2.65}, "film": {"formula": "Li3NbO4", "space_group": "I-43m", "lattice_lengths_A": [8.359, 8.359, 8.359], "face": "(110)", "cells_in_the_ending": 1, "outer_planes_before_relaxing": "Li₂O₂, Li₃NbO₃ at 1.4 Å, O at 1.5 Å, Li₂Nb₂O₄ at 2.9 Å (the cut goes through a plane of Li₄O₄, and leaves it partly filled, with Li₂O₂)", "on_the_relaxed_bare_face": "each element's outermost atom lies at a depth of 0.0 Å for O, 0.2 Å for Li and 1.0 Å for Nb", "note": "The lattice lengths are the unstrained crystal's, and the bare levels the strained film's.", "hse06_gap_eV": 5.48, "r2scan_rvv10_gap_without_spin_orbit_coupling_eV": 4.44, "spin_orbit_coupling_included": true, "bare_ionisation_energy_eV": 7.17, "bare_electron_affinity_eV": 1.68}, "fit": "2 cells of Li₃NbO₄(110) on 2 of Mg₂GeO₄(110), with [001] along [001], in 95.6 Å² and 388 atoms; the film is strained by −1.7% and −1.7% in the plane and +1.1% along its normal", "values": {"valence_offset_eV": 0.26, "conduction_offset_eV": 0.49, "work_of_separation_J_per_m2": 1.11, "shortest_distance_across_A": 1.8, "interface_dipole_eV": -0.48, "alignment": "staggered (type II), with the lower conduction edge in Mg₂GeO₄ and the higher valence edge in Li₃NbO₄"}, "standard_errors": {"work_of_separation_J_per_m2": 0.01, "valence_offset_eV": 0.93, "conduction_offset_eV": 0.93, "interface_dipole_eV": 0.49, "shortest_distance_across_A": 0.01}, "definitions": {"valence_offset_eV": "The film's valence edge less the substrate's.", "conduction_offset_eV": "The film's conduction edge less the substrate's.", "work_of_separation_J_per_m2": "The energy to part the interface into two relaxed slabs, with the film still strained.", "shortest_distance_across_A": "The shortest distance between an atom of the substrate and one of the film.", "interface_dipole_eV": "How far joining raises the film's levels against the substrate's, from where a common vacuum level puts them.", "standard_errors": "Rough allowances for tied endings, a field in a slab, charge in r²SCAN's bands or a semimetal's gap on the k-mesh. They aren't statistical, and leave out the method's own error."}, "search": ["the learned potential PET-MAD, with D3's dispersion, relaxed 64 placings of 4 pairs of endings, and has a work of separation of 1.21 J/m² for this one", "Mg₂GeO₄ ends, before relaxing and in one cell of its face, in MgO₂, Mg₂Ge₂O₄ at 1.5 Å, Mg₂O₄ at 2.9 Å (the cut goes through a plane of Mg₂O₄, and leaves it partly filled, with MgO₂)", "Li₃NbO₄ ends, before relaxing and in one cell of its face, in Li₂O₂, Li₃NbO₃ at 1.4 Å, O at 1.5 Å, Li₂Nb₂O₄ at 2.9 Å (the cut goes through a plane of Li₄O₄, and leaves it partly filled, with Li₂O₂)"], "other_endings": ["in the same DFT with Mg₂GeO₄ ending in another arrangement of the same planes, which ranks 0.03 J/m² behind: valence offset +2.12 eV, conduction offset +2.36 eV, dipole +0.51 eV and work of separation 1.10 J/m², with a bare ionisation energy of 8.78 eV for Mg₂GeO₄ and Li–O nearest across (its joined cell's furthest atom, of Li, moved 1.76 Å; less sure, for a rearranged joined cell)", "in the same DFT with Li₃NbO₄ ending in Li₂O₂, Li₃NbO₃ at 1.5 Å, O at 1.7 Å (the cut goes through a plane of Li₄O₄, and leaves it partly filled, with Li₂O₂), which ranks 0.08 J/m² behind: valence offset +0.32 eV, conduction offset +0.55 eV, dipole −0.35 eV and work of separation 1.17 J/m², with a bare ionisation energy of 7.23 eV for Li₃NbO₄ and Li–O nearest across (its joined cell's furthest atom, of Mg, moved 2.59 Å; less sure, for a rearranged joined cell and a rearranged bare slab)", "another pair of endings ties with the first, in this ranking or in the potential's alone, so its values could have come first"], "bonding": "shortest distance across 1.80 Å (Li–O, the film's atom first); contacts within 1.17 times their covalent radii and 0.7 Å of both atoms' shortest: Li–O 4.2 per nm² at 1.80–1.81 Å, O–Mg 3.1 per nm² at 1.91–2.08 Å", "structure": {"cell_A": [[0.0, 8.221, 0.0], [-11.626, 0.0, 0.0], [0.0, 0.0, 53.76]], "symbols": "O O Mg Mg Mg Ge Ge O O O O O O Mg Mg O O Mg Mg Ge Ge O O O O O O Mg Mg O O Mg Mg Ge Ge O O O O O O Mg Mg O O Mg Mg Ge Ge O O O O O O Mg Mg O O Mg Mg Ge Ge O O O O O O Mg Mg O O Mg Mg Ge Ge O O O O O O Mg Mg O O Mg Mg Ge Ge O O O O Mg O O O O Mg Mg Mg Ge Ge O O O O O O Mg Mg O O Mg Mg Ge Ge O O O O O O Mg Mg O O Mg Mg Ge Ge O O O O O O Mg Mg O O Mg Mg Ge Ge O O O O O O Mg Mg O O Mg Mg Ge Ge O O O O O O Mg Mg O O Mg Mg Ge Ge O O O O O O Mg Mg O O Mg Mg Ge Ge O O O O Mg O O O O Li Li Nb Li Li O Li O O O Li Li Nb Nb O O O O O O O Li O Li Li Nb Li Li O O O O Li Li Nb Li Li O Li O O O Li Li Nb Nb O O O O O O O Li O Li Li Nb Li Li O O O O Li Li Nb Li Li O Li O O O Li Li Nb Nb O O O O O O O Li O Li Li Nb Li Li O O O O Li Li Nb Li Li O Li O O O Li Li Nb Nb O O O O O O O Li O Li Li Nb Li Li O O O O Li Li Nb Li Li O Li O O O Li Li Nb Nb O O O O O O O Li O Li Li Nb Li Li O O O O Li Li Nb Li Li O Li O O O Li Li Nb Nb O O O O O O O Li O Li Li Nb Li Li O O", "substrate_atoms": 196, "positions_from_the_learned_potential_A": [[-6.1, 0.49, 6.87], [-3.32, 1.21, 7.2], [-2.08, 8.12, 6.94], [-4.37, 5.15, 8.94], [-1.48, 5.1, 8.88], [-11.49, 8.1, 8.4], [-3.01, 2.21, 8.54], [-1.58, 3.23, 8.54], [-1.42, 6.99, 8.45], [-4.38, 3.31, 8.59], [-4.3, 7.0, 8.47], [-2.9, 5.2, 10.17], [-5.85, 5.12, 10.14], [-5.87, 2.96, 9.83], [-2.88, 7.28, 9.92], [-2.9, 1.08, 9.99], [-5.77, 0.93, 9.88], [-1.45, 1.03, 11.44], [-4.35, 1.03, 11.43], [-2.91, 4.06, 11.53], [-0.01, 6.21, 11.53], [-4.36, 7.21, 11.46], [-4.38, 3.07, 11.47], [-1.46, 7.22, 11.46], [-1.44, 3.06, 11.46], [-5.81, 1.03, 12.93], [-2.91, 1.03, 12.93], [-2.91, 7.19, 12.93], [-0.0, 3.08, 12.93], [-0.0, 5.14, 12.93], [-2.91, 5.14, 12.93], [-4.36, 5.14, 14.38], [-1.45, 5.14, 14.38], [-5.81, 0.0, 14.38], [-2.91, 2.06, 14.38], [-1.45, 3.08, 14.38], [-1.46, 7.19, 14.38], [-4.36, 3.08, 14.38], [-4.36, 7.19, 14.38], [-2.91, 5.14, 15.83], [-0.0, 5.14, 15.83], [-0.0, 3.08, 15.84], [-2.91, 7.19, 15.84], [-2.91, 1.03, 15.84], [-0.0, 1.03, 15.84], [-1.45, 1.03, 17.29], [-4.36, 1.03, 17.29], [-2.91, 4.11, 17.29], [-5.81, 6.17, 17.29], [-4.36, 7.2, 17.29], [-4.36, 3.08, 17.29], [-1.46, 7.2, 17.29], [-1.45, 3.08, 17.29], [-0.0, 1.03, 18.74], [-2.91, 1.03, 18.74], [-2.91, 7.19, 18.74], [-5.81, 3.08, 18.74], [-5.81, 5.14, 18.74], [-2.91, 5.14, 18.74], [-4.36, 5.14, 20.2], [-1.45, 5.14, 20.2], [-5.81, 0.0, 20.2], [-2.91, 2.06, 20.2], [-1.45, 3.08, 20.2], [-1.46, 7.19, 20.2], [-4.36, 3.08, 20.2], [-4.36, 7.19, 20.2], [-2.91, 5.14, 21.65], [-5.81, 5.14, 21.65], [-5.81, 3.08, 21.65], [-2.91, 7.19, 21.65], [-2.91, 1.03, 21.65], [-5.81, 1.03, 21.65], [-1.47, 1.04, 23.11], [-4.37, 1.02, 23.15], [-2.92, 4.06, 23.05], [-5.8, 6.2, 23.07], [-4.35, 7.21, 23.11], [-4.37, 3.05, 23.11], [-1.46, 7.21, 23.11], [-1.44, 3.08, 23.12], [-5.82, 0.93, 24.66], [-2.89, 1.07, 24.6], [-2.98, 7.29, 24.73], [-5.78, 2.94, 24.75], [-5.79, 5.08, 24.44], [-2.94, 5.18, 24.43], [-4.36, 5.08, 25.75], [-1.47, 5.12, 25.63], [-5.83, 8.06, 26.15], [-2.86, 2.16, 26.06], [-1.46, 3.27, 26.07], [-1.43, 6.99, 26.01], [-4.27, 3.19, 26.03], [-4.44, 6.96, 26.05], [-1.41, 0.57, 28.65], [-2.74, 1.11, 27.41], [-5.78, 0.64, 27.64], [-0.29, 0.49, 6.87], [-9.13, 1.21, 7.2], [-7.89, 8.12, 6.94], [-10.19, 5.15, 8.94], [-7.3, 5.1, 8.88], [-5.68, 8.1, 8.4], [-8.83, 2.21, 8.54], [-7.39, 3.23, 8.54], [-7.24, 6.99, 8.45], [-10.19, 3.31, 8.59], [-10.11, 7.0, 8.47], [-8.72, 5.2, 10.17], [-0.04, 5.12, 10.14], [-0.06, 2.96, 9.83], [-8.69, 7.28, 9.92], [-8.71, 1.08, 9.99], [-11.58, 0.93, 9.88], [-7.26, 1.03, 11.44], [-10.17, 1.03, 11.43], [-8.72, 4.06, 11.53], [-5.82, 6.21, 11.53], [-10.17, 7.21, 11.46], [-10.19, 3.07, 11.47], [-7.27, 7.22, 11.46], [-7.25, 3.06, 11.46], [0.0, 1.03, 12.93], [-8.72, 1.03, 12.93], [-8.72, 7.19, 12.93], [-5.81, 3.08, 12.93], [-5.81, 5.14, 12.93], [-8.72, 5.14, 12.93], [-10.17, 5.14, 14.38], [-7.27, 5.14, 14.38], [0.0, 0.0, 14.38], [-8.72, 2.06, 14.38], [-7.26, 3.08, 14.38], [-7.27, 7.19, 14.38], [-10.18, 3.08, 14.38], [-10.17, 7.19, 14.38], [-8.72, 5.14, 15.83], [-5.81, 5.14, 15.83], [-5.81, 3.08, 15.84], [-8.72, 7.19, 15.84], [-8.72, 1.03, 15.84], [-5.81, 1.03, 15.84], [-7.27, 1.03, 17.29], [-10.17, 1.03, 17.29], [-8.72, 4.11, 17.29], [0.0, 6.17, 17.29], [-10.17, 7.2, 17.29], [-10.18, 3.08, 17.29], [-7.27, 7.2, 17.29], [-7.26, 3.08, 17.29], [-5.81, 1.03, 18.74], [-8.72, 1.03, 18.74], [-8.72, 7.19, 18.74], [0.0, 3.08, 18.74], [0.0, 5.14, 18.74], [-8.72, 5.14, 18.74], [-10.17, 5.14, 20.2], [-7.27, 5.14, 20.2], [0.0, 0.0, 20.2], [-8.72, 2.06, 20.2], [-7.26, 3.08, 20.2], [-7.27, 7.19, 20.2], [-10.18, 3.08, 20.2], [-10.17, 7.19, 20.2], [-8.72, 5.14, 21.65], [0.0, 5.14, 21.65], [0.0, 3.08, 21.65], [-8.72, 7.19, 21.65], [-8.72, 1.03, 21.65], [0.0, 1.03, 21.65], [-7.25, 1.03, 23.14], [-10.16, 1.04, 23.12], [-8.71, 4.07, 23.05], [-0.0, 6.22, 23.03], [-10.17, 7.22, 23.13], [-10.18, 3.08, 23.12], [-7.26, 7.21, 23.11], [-7.26, 3.06, 23.11], [-0.01, 0.99, 24.59], [-8.74, 1.1, 24.61], [-8.67, 7.3, 24.67], [-11.6, 3.0, 24.73], [-11.61, 5.12, 24.43], [-8.7, 5.21, 24.42], [-10.15, 5.17, 25.65], [-7.24, 5.15, 25.69], [-0.09, 8.09, 25.97], [-8.68, 2.24, 26.03], [-7.28, 3.29, 26.0], [-7.3, 7.02, 26.1], [-10.1, 3.31, 26.05], [-10.2, 7.07, 26.07], [-9.69, 8.09, 27.75], [-8.63, 1.35, 27.48], [-11.48, 0.67, 27.49], [-9.68, 6.99, 46.89], [-1.06, 6.99, 46.89], [-1.24, 5.16, 46.69], [-9.5, 5.16, 46.69], [-11.18, 7.06, 45.87], [-2.59, 2.96, 45.4], [-8.14, 2.97, 45.39], [-11.18, 5.05, 45.66], [-11.18, 3.15, 45.21], [-2.46, 4.96, 45.36], [-8.27, 4.97, 45.36], [-11.18, 0.84, 45.33], [-9.81, 4.91, 44.02], [-0.92, 4.91, 44.01], [-1.21, 1.01, 43.99], [-9.52, 1.01, 43.99], [-4.04, 3.03, 44.02], [-6.7, 3.03, 44.02], [-9.73, 2.89, 44.03], [-1.0, 2.89, 44.03], [-11.18, 0.82, 42.63], [-8.2, 5.0, 42.54], [-2.53, 5.0, 42.54], [-11.18, 3.08, 42.53], [-11.18, 5.07, 42.55], [-8.37, 2.99, 42.35], [-2.37, 2.99, 42.35], [-11.18, 6.93, 42.34], [-9.59, 4.97, 41.11], [-1.14, 4.97, 41.11], [-0.97, 7.07, 41.11], [-9.77, 7.07, 41.11], [-9.77, 2.96, 40.95], [-0.96, 2.96, 40.95], [-6.95, 4.97, 40.95], [-3.78, 4.97, 40.95], [-11.18, 2.82, 39.72], [-8.18, 2.98, 39.68], [-2.55, 2.98, 39.68], [-11.18, 0.96, 39.52], [-11.18, 7.19, 39.5], [-8.33, 4.99, 39.48], [-2.4, 4.99, 39.48], [-11.18, 4.93, 39.4], [-3.98, 4.85, 38.04], [-6.75, 4.85, 38.04], [-1.21, 5.13, 38.04], [-9.52, 5.13, 38.04], [-9.86, 3.02, 38.04], [-0.88, 3.02, 38.04], [-9.74, 6.99, 38.04], [-0.99, 6.98, 38.04], [-11.18, 4.93, 36.68], [-2.4, 4.99, 36.6], [-8.33, 4.99, 36.6], [-11.17, 7.19, 36.58], [-11.18, 0.96, 36.56], [-2.55, 2.98, 36.4], [-8.18, 2.98, 36.4], [-11.18, 2.81, 36.36], [-3.77, 4.97, 35.14], [-6.96, 4.97, 35.14], [-0.97, 2.96, 35.14], [-9.77, 2.95, 35.13], [-9.77, 7.07, 34.97], [-0.96, 7.07, 34.97], [-1.14, 4.97, 34.97], [-9.59, 4.97, 34.97], [-11.18, 6.92, 33.76], [-2.41, 2.99, 33.72], [-8.32, 2.97, 33.71], [-11.18, 5.06, 33.53], [-11.16, 3.05, 33.55], [-2.52, 5.01, 33.55], [-8.21, 5.02, 33.56], [-11.2, 0.78, 33.39], [-9.71, 4.83, 32.19], [-1.01, 4.83, 32.17], [-7.0, 5.16, 32.1], [-9.5, 0.99, 32.02], [-4.01, 3.04, 32.11], [-6.72, 3.06, 32.13], [-9.74, 2.86, 32.03], [-0.97, 2.87, 32.05], [-11.18, 0.77, 30.66], [-8.3, 4.99, 30.79], [-2.45, 4.96, 30.75], [-11.16, 3.06, 30.82], [-11.2, 4.94, 30.39], [-8.11, 2.95, 30.69], [-2.69, 2.94, 30.6], [-11.17, 6.83, 30.38], [-9.39, 4.98, 29.37], [-1.36, 5.09, 29.33], [-1.05, 6.94, 29.27], [-9.67, 6.85, 29.2], [-3.86, 2.88, 46.89], [-6.87, 2.88, 46.89], [-7.05, 1.05, 46.69], [-3.68, 1.05, 46.69], [-5.37, 2.95, 45.87], [-8.4, 7.07, 45.4], [-2.33, 7.08, 45.39], [-5.37, 0.94, 45.66], [-5.36, 7.27, 45.21], [-8.28, 0.85, 45.36], [-2.46, 0.86, 45.36], [-5.37, 4.95, 45.33], [-4.0, 0.8, 44.02], [-6.74, 0.8, 44.01], [-7.02, 5.12, 43.99], [-3.71, 5.12, 43.99], [-9.85, 7.14, 44.02], [-0.89, 7.14, 44.02], [-3.92, 7.0, 44.03], [-6.81, 7.0, 44.03], [-5.37, 4.93, 42.63], [-2.39, 0.89, 42.54], [-8.34, 0.89, 42.54], [-5.36, 7.19, 42.53], [-5.37, 0.96, 42.55], [-2.55, 7.1, 42.35], [-8.18, 7.1, 42.35], [-5.37, 2.82, 42.34], [-3.77, 0.86, 41.11], [-6.96, 0.86, 41.11], [-6.78, 2.96, 41.11], [-3.95, 2.95, 41.11], [-3.96, 7.07, 40.95], [-6.78, 7.07, 40.95], [-1.14, 0.86, 40.95], [-9.59, 0.86, 40.95], [-5.37, 6.93, 39.72], [-2.37, 7.09, 39.68], [-8.36, 7.09, 39.68], [-5.37, 5.07, 39.52], [-5.36, 3.08, 39.5], [-2.52, 0.88, 39.48], [-8.21, 0.88, 39.48], [-5.36, 0.82, 39.4], [-9.8, 0.74, 38.04], [-0.94, 0.74, 38.04], [-7.02, 1.02, 38.04], [-3.71, 1.02, 38.04], [-4.05, 7.13, 38.04], [-6.7, 7.13, 38.04], [-3.93, 2.88, 38.04], [-6.8, 2.87, 38.04], [-5.36, 0.82, 36.68], [-8.22, 0.88, 36.6], [-2.52, 0.88, 36.6], [-5.36, 3.08, 36.58], [-5.37, 5.07, 36.56], [-8.36, 7.09, 36.4], [-2.37, 7.09, 36.4], [-5.37, 6.92, 36.36], [-9.59, 0.86, 35.14], [-1.14, 0.86, 35.14], [-6.78, 7.07, 35.14], [-3.95, 7.07, 35.13], [-3.96, 2.96, 34.97], [-6.78, 2.96, 34.97], [-6.95, 0.86, 34.97], [-3.78, 0.86, 34.97], [-5.37, 2.82, 33.74], [-8.15, 7.1, 33.74], [-2.59, 7.09, 33.73], [-5.36, 0.96, 33.55], [-5.36, 7.22, 33.53], [-8.37, 0.86, 33.51], [-2.39, 0.87, 33.46], [-5.36, 4.96, 33.49], [-4.03, 0.83, 31.99], [-6.7, 0.82, 31.98], [-1.18, 1.02, 32.05], [-3.73, 5.14, 32.09], [-9.87, 7.09, 32.02], [-0.87, 7.08, 32.03], [-3.89, 7.03, 32.03], [-6.81, 7.03, 32.04], [-5.37, 5.0, 30.83], [-2.27, 0.88, 30.51], [-8.29, 0.85, 30.65], [-5.36, 7.35, 30.75], [-5.34, 1.04, 30.59], [-2.4, 7.05, 30.72], [-8.27, 7.1, 30.6], [-5.39, 2.92, 30.27], [-4.27, 1.28, 28.41], [-7.16, 1.4, 28.56], [-6.9, 3.1, 29.27], [-3.94, 3.05, 29.19]], "relaxed_positions_A": [[-6.1, 0.49, 6.87], [-3.32, 1.21, 7.2], [-2.08, 8.12, 6.94], [-4.37, 5.15, 8.94], [-1.48, 5.1, 8.88], [-11.49, 8.1, 8.4], [-3.01, 2.21, 8.54], [-1.58, 3.23, 8.54], [-1.42, 6.99, 8.45], [-4.38, 3.31, 8.59], [-4.3, 7.0, 8.47], [-2.9, 5.2, 10.17], [-5.85, 5.12, 10.14], [-5.87, 2.96, 9.83], [-2.88, 7.28, 9.92], [-2.9, 1.08, 9.99], [-5.77, 0.93, 9.88], [-1.45, 1.03, 11.44], [-4.35, 1.03, 11.43], [-2.91, 4.06, 11.53], [-0.01, 6.21, 11.53], [-4.36, 7.21, 11.46], [-4.38, 3.07, 11.47], [-1.46, 7.22, 11.46], [-1.44, 3.06, 11.46], [-5.81, 1.03, 12.93], [-2.91, 1.03, 12.93], [-2.91, 7.19, 12.93], [0.0, 3.08, 12.93], [0.0, 5.14, 12.93], [-2.91, 5.14, 12.93], [-4.36, 5.14, 14.38], [-1.45, 5.14, 14.38], [-5.81, 0.0, 14.38], [-2.91, 2.06, 14.38], [-1.45, 3.08, 14.38], [-1.46, 7.19, 14.38], [-4.36, 3.08, 14.38], [-4.36, 7.19, 14.38], [-2.91, 5.14, 15.83], [0.0, 5.14, 15.83], [0.0, 3.08, 15.84], [-2.91, 7.19, 15.84], [-2.91, 1.03, 15.84], [0.0, 1.03, 15.84], [-1.45, 1.03, 17.29], [-4.36, 1.03, 17.29], [-2.91, 4.11, 17.29], [-5.81, 6.17, 17.29], [-4.36, 7.2, 17.29], [-4.36, 3.08, 17.29], [-1.46, 7.2, 17.29], [-1.45, 3.08, 17.29], [0.0, 1.03, 18.74], [-2.91, 1.03, 18.74], [-2.91, 7.19, 18.74], [-5.81, 3.08, 18.74], [-5.81, 5.14, 18.74], [-2.91, 5.14, 18.74], [-4.36, 5.14, 20.2], [-1.45, 5.14, 20.2], [-5.81, 0.0, 20.2], [-2.91, 2.06, 20.2], [-1.45, 3.08, 20.2], [-1.46, 7.19, 20.2], [-4.36, 3.08, 20.2], [-4.36, 7.19, 20.2], [-2.91, 5.14, 21.65], [-5.81, 5.14, 21.65], [-5.81, 3.08, 21.65], [-2.91, 7.19, 21.65], [-2.91, 1.03, 21.65], [-5.81, 1.03, 21.65], [-1.47, 1.03, 23.11], [-4.37, 1.02, 23.14], [-2.92, 4.06, 23.05], [-5.8, 6.2, 23.07], [-4.35, 7.21, 23.11], [-4.37, 3.05, 23.11], [-1.46, 7.21, 23.12], [-1.44, 3.08, 23.12], [-5.82, 0.93, 24.66], [-2.88, 1.07, 24.58], [-2.98, 7.28, 24.73], [-5.79, 2.94, 24.74], [-5.8, 5.07, 24.44], [-2.94, 5.17, 24.44], [-4.36, 5.07, 25.75], [-1.47, 5.13, 25.64], [-5.83, 8.06, 26.15], [-2.84, 2.16, 26.03], [-1.45, 3.27, 26.06], [-1.44, 6.99, 26.02], [-4.27, 3.18, 26.05], [-4.45, 6.95, 26.04], [-1.47, 0.54, 28.67], [-2.75, 1.13, 27.4], [-5.79, 0.63, 27.64], [-0.29, 0.49, 6.87], [-9.13, 1.21, 7.2], [-7.89, 8.12, 6.94], [-10.19, 5.15, 8.94], [-7.3, 5.1, 8.88], [-5.68, 8.1, 8.4], [-8.83, 2.21, 8.54], [-7.39, 3.23, 8.54], [-7.24, 6.99, 8.45], [-10.19, 3.31, 8.59], [-10.11, 7.0, 8.47], [-8.72, 5.2, 10.17], [-0.04, 5.12, 10.14], [-0.06, 2.96, 9.83], [-8.69, 7.28, 9.92], [-8.71, 1.08, 9.99], [-11.58, 0.93, 9.88], [-7.26, 1.03, 11.44], [-10.17, 1.03, 11.43], [-8.72, 4.06, 11.53], [-5.82, 6.21, 11.53], [-10.17, 7.21, 11.46], [-10.19, 3.07, 11.47], [-7.27, 7.22, 11.46], [-7.25, 3.06, 11.46], [0.0, 1.03, 12.93], [-8.72, 1.03, 12.93], [-8.72, 7.19, 12.93], [-5.81, 3.08, 12.93], [-5.81, 5.14, 12.93], [-8.72, 5.14, 12.93], [-10.17, 5.14, 14.38], [-7.27, 5.14, 14.38], [0.0, 0.0, 14.38], [-8.72, 2.06, 14.38], [-7.26, 3.08, 14.38], [-7.27, 7.19, 14.38], [-10.18, 3.08, 14.38], [-10.17, 7.19, 14.38], [-8.72, 5.14, 15.83], [-5.81, 5.14, 15.83], [-5.81, 3.08, 15.84], [-8.72, 7.19, 15.84], [-8.72, 1.03, 15.84], [-5.81, 1.03, 15.84], [-7.27, 1.03, 17.29], [-10.17, 1.03, 17.29], [-8.72, 4.11, 17.29], [0.0, 6.17, 17.29], [-10.17, 7.2, 17.29], [-10.18, 3.08, 17.29], [-7.27, 7.2, 17.29], [-7.26, 3.08, 17.29], [-5.81, 1.03, 18.74], [-8.72, 1.03, 18.74], [-8.72, 7.19, 18.74], [0.0, 3.08, 18.74], [0.0, 5.14, 18.74], [-8.72, 5.14, 18.74], [-10.17, 5.14, 20.2], [-7.27, 5.14, 20.2], [0.0, 0.0, 20.2], [-8.72, 2.06, 20.2], [-7.26, 3.08, 20.2], [-7.27, 7.19, 20.2], [-10.18, 3.08, 20.2], [-10.17, 7.19, 20.2], [-8.72, 5.14, 21.65], [0.0, 5.14, 21.65], [0.0, 3.08, 21.65], [-8.72, 7.19, 21.65], [-8.72, 1.03, 21.65], [0.0, 1.03, 21.65], [-7.26, 1.03, 23.14], [-10.16, 1.04, 23.12], [-8.71, 4.07, 23.05], [-0.0, 6.22, 23.03], [-10.17, 7.22, 23.13], [-10.18, 3.08, 23.12], [-7.27, 7.21, 23.12], [-7.26, 3.06, 23.11], [-0.02, 0.99, 24.6], [-8.74, 1.1, 24.62], [-8.68, 7.31, 24.68], [-11.6, 3.0, 24.72], [-11.61, 5.12, 24.43], [-8.7, 5.2, 24.42], [-10.16, 5.18, 25.66], [-7.24, 5.15, 25.7], [-0.09, 8.1, 25.99], [-8.7, 2.24, 26.04], [-7.28, 3.28, 26.01], [-7.3, 7.02, 26.1], [-10.11, 3.32, 26.06], [-10.2, 7.08, 26.1], [-9.71, 8.1, 27.8], [-8.65, 1.36, 27.49], [-11.51, 0.66, 27.53], [-9.68, 6.99, 46.97], [-1.06, 6.99, 46.97], [-1.24, 5.16, 46.77], [-9.5, 5.16, 46.77], [-11.18, 7.05, 45.95], [-2.59, 2.96, 45.48], [-8.14, 2.96, 45.47], [-11.18, 5.04, 45.74], [-11.18, 3.15, 45.29], [-2.46, 4.96, 45.44], [-8.27, 4.96, 45.44], [-11.18, 0.84, 45.41], [-9.81, 4.91, 44.09], [-0.93, 4.91, 44.09], [-1.21, 1.01, 44.07], [-9.52, 1.01, 44.07], [-4.04, 3.02, 44.1], [-6.7, 3.03, 44.1], [-9.73, 2.88, 44.11], [-1.0, 2.88, 44.11], [-11.18, 0.82, 42.71], [-8.2, 5.0, 42.62], [-2.53, 5.0, 42.62], [-11.18, 3.08, 42.61], [-11.18, 5.06, 42.63], [-8.37, 2.98, 42.43], [-2.37, 2.98, 42.43], [-11.18, 6.93, 42.42], [-9.59, 4.97, 41.19], [-1.14, 4.96, 41.19], [-0.97, 7.06, 41.19], [-9.77, 7.06, 41.19], [-9.77, 2.95, 41.03], [-0.97, 2.95, 41.03], [-6.96, 4.96, 41.03], [-3.78, 4.97, 41.02], [-11.18, 2.81, 39.8], [-8.18, 2.98, 39.76], [-2.55, 2.97, 39.76], [-11.18, 0.96, 39.6], [-11.18, 7.19, 39.57], [-8.33, 4.99, 39.56], [-2.4, 4.99, 39.56], [-11.18, 4.92, 39.48], [-3.99, 4.85, 38.12], [-6.76, 4.85, 38.12], [-1.21, 5.13, 38.12], [-9.52, 5.13, 38.12], [-9.86, 3.02, 38.12], [-0.89, 3.01, 38.12], [-9.75, 6.99, 38.12], [-0.99, 6.98, 38.12], [-11.18, 4.92, 36.76], [-2.4, 4.99, 36.68], [-8.33, 4.99, 36.68], [-11.18, 7.19, 36.66], [-11.18, 0.95, 36.64], [-2.55, 2.97, 36.48], [-8.18, 2.98, 36.48], [-11.18, 2.81, 36.44], [-3.78, 4.97, 35.21], [-6.96, 4.96, 35.22], [-0.97, 2.95, 35.21], [-9.77, 2.95, 35.21], [-9.77, 7.06, 35.05], [-0.97, 7.06, 35.05], [-1.14, 4.96, 35.05], [-9.59, 4.97, 35.05], [-11.18, 6.92, 33.84], [-2.41, 2.99, 33.78], [-8.33, 2.97, 33.78], [-11.18, 5.06, 33.6], [-11.16, 3.06, 33.62], [-2.53, 5.01, 33.62], [-8.2, 5.01, 33.63], [-11.2, 0.78, 33.46], [-9.71, 4.84, 32.24], [-1.01, 4.84, 32.23], [-7.0, 5.14, 32.16], [-9.49, 0.99, 32.09], [-4.0, 3.03, 32.18], [-6.72, 3.04, 32.2], [-9.74, 2.86, 32.1], [-0.97, 2.86, 32.12], [-11.16, 0.76, 30.74], [-8.28, 4.98, 30.84], [-2.45, 4.96, 30.82], [-11.16, 3.08, 30.89], [-11.19, 4.96, 30.48], [-8.12, 2.94, 30.74], [-2.65, 2.94, 30.68], [-11.16, 6.87, 30.45], [-9.4, 5.01, 29.43], [-1.33, 5.09, 29.42], [-1.05, 6.94, 29.34], [-9.68, 6.87, 29.27], [-3.87, 2.88, 46.97], [-6.87, 2.88, 46.97], [-7.05, 1.05, 46.77], [-3.69, 1.05, 46.77], [-5.37, 2.94, 45.95], [-8.41, 7.07, 45.48], [-2.33, 7.07, 45.47], [-5.37, 0.93, 45.74], [-5.37, 7.26, 45.29], [-8.28, 0.85, 45.44], [-2.46, 0.85, 45.44], [-5.37, 4.95, 45.41], [-4.0, 0.8, 44.09], [-6.74, 0.8, 44.09], [-7.03, 5.12, 44.07], [-3.71, 5.12, 44.07], [-9.85, 7.13, 44.1], [-0.89, 7.14, 44.1], [-3.92, 6.99, 44.11], [-6.82, 6.99, 44.11], [-5.37, 4.93, 42.71], [-2.39, 0.89, 42.62], [-8.34, 0.89, 42.62], [-5.37, 7.19, 42.61], [-5.37, 0.95, 42.63], [-2.56, 7.09, 42.43], [-8.18, 7.09, 42.43], [-5.37, 2.82, 42.42], [-3.78, 0.86, 41.19], [-6.96, 0.85, 41.19], [-6.78, 2.95, 41.19], [-3.96, 2.95, 41.19], [-3.96, 7.06, 41.03], [-6.78, 7.06, 41.03], [-1.14, 0.85, 41.03], [-9.59, 0.86, 41.02], [-5.37, 6.92, 39.8], [-2.37, 7.09, 39.76], [-8.36, 7.08, 39.76], [-5.37, 5.07, 39.6], [-5.36, 3.08, 39.57], [-2.52, 0.88, 39.56], [-8.21, 0.88, 39.56], [-5.37, 0.81, 39.48], [-9.8, 0.74, 38.12], [-0.94, 0.74, 38.12], [-7.03, 1.02, 38.12], [-3.71, 1.02, 38.12], [-4.05, 7.13, 38.12], [-6.7, 7.12, 38.12], [-3.93, 2.88, 38.12], [-6.8, 2.87, 38.12], [-5.37, 0.81, 36.76], [-8.22, 0.88, 36.68], [-2.52, 0.88, 36.68], [-5.36, 3.08, 36.66], [-5.37, 5.06, 36.64], [-8.36, 7.08, 36.48], [-2.37, 7.09, 36.48], [-5.37, 6.92, 36.44], [-9.59, 0.86, 35.21], [-1.14, 0.85, 35.22], [-6.78, 7.06, 35.21], [-3.96, 7.06, 35.21], [-3.96, 2.95, 35.05], [-6.78, 2.95, 35.05], [-6.96, 0.85, 35.05], [-3.78, 0.86, 35.05], [-5.37, 2.82, 33.82], [-8.14, 7.09, 33.8], [-2.59, 7.08, 33.79], [-5.36, 0.96, 33.64], [-5.36, 7.21, 33.6], [-8.37, 0.86, 33.58], [-2.39, 0.86, 33.53], [-5.36, 4.95, 33.56], [-4.02, 0.81, 32.1], [-6.72, 0.8, 32.08], [-1.18, 1.01, 32.12], [-3.74, 5.13, 32.16], [-9.86, 7.08, 32.1], [-0.87, 7.08, 32.11], [-3.89, 7.02, 32.11], [-6.81, 7.02, 32.12], [-5.37, 4.98, 30.9], [-2.26, 0.87, 30.57], [-8.29, 0.84, 30.73], [-5.35, 7.34, 30.81], [-5.35, 1.02, 30.71], [-2.41, 7.04, 30.78], [-8.25, 7.1, 30.65], [-5.38, 2.88, 30.36], [-4.32, 1.49, 28.23], [-7.15, 1.46, 28.49], [-6.87, 3.08, 29.34], [-3.92, 3.04, 29.29]], "largest_force_eV_per_A": 0.056}, "notes_on_the_results": {"warnings": ["Mg₂GeO₄'s bare levels, and so the dipole, are those of its partly filled plane, and may be far from a real surface's. So may the line-up, where the crystals hardly bond.", "Li₃NbO₄'s bare levels, and so the dipole, are those of its partly filled plane, and may be far from a real surface's. So may the line-up, where the crystals hardly bond.", "The joined cell has rearranged, moving an atom of Mg in Mg₂GeO₄ by 2.4 Å and an atom of Li in Li₃NbO₄ by 1.3 Å, and another search could end elsewhere.", "The crystals have begun to react or mix, and the values include that. These atoms have lost at least half of their shortest bonds to their own crystal, and are bonded to the other: 1 Li of Li₃NbO₄ (from O to O).", "Alone, the slab of Mg₂GeO₄ has rearranged, moving an atom of Mg by 1.2 Å. Its bare levels are that slab's, and the work is measured against it."]}, "run_times": ["structure search with the learned potential PET-MAD and D3 (388 atoms): 1,716 s on 16 vCPUs (AMD EPYC).", "r²SCAN+rVV10 potentials and edges of a bulk crystal in our DFT code, 2 runs (14 to 32 atoms): 4 to 9 s each on 16 vCPUs (AMD EPYC).", "HSE06 band edges of a bulk crystal in our DFT code (14 atoms): 12 s on 16 vCPUs (AMD EPYC).", "HSE06 band edges of a bulk crystal in our DFT code (32 atoms): 17 s on 60 vCPUs (AMD EPYC).", "r²SCAN+rVV10 relaxation of a slab in our DFT code, 7 runs (192 to 388 atoms): 109 to 1,520 s each on 16 vCPUs (AMD EPYC, Intel Xeon).", "r²SCAN+rVV10 single point of a slab in our DFT code, 3 runs (388 atoms): 245 to 281 s each on 60 vCPUs (Intel Xeon).", "r²SCAN+rVV10 single point of a slab in our DFT code, 4 runs (192 to 196 atoms): 101 to 141 s each on 16 vCPUs (AMD EPYC, Intel Xeon)."]}